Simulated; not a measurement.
{"subject": "Diffusion of C along the Σ19 (116)[1-10] symmetric tilt boundary of Mo (bcc)", "series": ["Solutes and the host's own atoms diffusing along the Σ19 (116)[1-10] symmetric tilt boundary of Mo (bcc), in which the moving element changes", "Diffusion of C along grain boundaries of Mo (bcc), in which the boundary changes", "Diffusion of C along the Σ19 (116)[1-10] symmetric tilt boundary of metals, in which the host changes"], "method": "Plane-wave PAW r²SCAN, at a cutoff of 450 eV, with no spin–orbit coupling, zero-point energy, tunnelling or entropy. The periodic cell has 108 sites and one defect, 8.2 Å from its images. Its size is fixed, as are the atoms at its second boundary, 14.1 Å away. The perfect crystal's cell has 128 sites, and meshes that are about as dense. A learned potential proposed the defect's forms and the hops between them, some of several atoms at once, within about 4.5 Å of the boundary. An optimiser of ours then relaxed on r²SCAN's forces the forms that might be lowest, and the forms and saddles of the lowest routes, aiming at 0.03 eV/Å, on 6 k-points and with a Gaussian smearing of 0.25 eV. Those runs had no spin. For some lesser hop it found only a path that stays under the route's top, and no saddle. Hops in which atoms pass from site to site in a ring round the cell were left out. Each relaxed hop was traced from end to end, in steps that move no atom by more than about 1 Å, so a short one may have no points but its ends and its top. No frequencies were calculated. Each energy is a single point on 32 k-points, with a search for lower electronic states, extrapolated from a smearing of 0.15 eV. There the program solves a few k-points and interpolates to the rest, and the search's trials take a coarser mesh. The other methods are such single points on r²SCAN's deciding structures, on 32 k-points, scaled to their own volume of Mo: PBEsol (390 eV, lengths × 0.9932) and RPBE (390 eV, lengths × 1.008). Lengths, charges and moments are r²SCAN's. A route is a chain of hops that carries C on without end, at least partly along the named direction, and its migration barrier is its highest point over that defect's lowest form. Each activation energy counts from the lowest state in its own cell, so where the boundary binds the mover it can have a higher one than the crystal and still carry more. An activation energy adds the cost of forming that defect from the lowest state of C in the same cell, with the host's atoms taken from or given to the perfect crystal. C was made to travel only as an interstitial.", "known_errors": "In random cases without a gap, a second search, twice as hard and on another potential, changed the easiest direction's value by 0.03 eV on average (2% of the mean value), and by over 0.1 eV in 4 of 32, and the other direction's by 0.02 eV on average (1% of the mean value), and by over 0.1 eV in 3 of 32. In tests, mostly of metals' grain boundaries, a new search in a cell of about twice the area changed the easiest direction's value by 0.15 eV on average (8% of the mean value), and by over 0.1 eV in 7 of 12, and the other direction's by 0.13 eV on average (6% of the mean value), and by over 0.1 eV in 3 of 11. One ordered boundary or interface at 0 K isn't a real one, which is more disordered and has many routes.", "lab_check": "This sort missed its lab check, of activation energies in metals. Differences between guests in one metal were off by 0.41 eV, or 148% of their measured size. Differences between metals' self-diffusion were off by 0.50 eV, or 54% of their measured size. Most guests' measurements are of the triple product, which includes segregation, and were compared with the route's top over the guest in the perfect crystal. The median of three of our higher-energy boundaries stood for a polycrystal. Each was taken in its easiest direction, though a real polycrystal needs the harder ones too.", "clean_boundary": {"method": "r²SCAN", "crystal": "bcc", "sigma": 19, "disorientation_deg": 26.53, "energy_J_m2": 2.155, "excess_volume_A": 0.3, "work_of_separation_J_m2": 4.65, "roomiest_hole_radius_A": 2.23, "roomiest_hole_radius_in_the_bulk_A": 1.76, "repeat_in_coincidence_cells": 1, "found_by": "A search of 2,052 trials on interatomic potentials, ranked by the learned PET-MAD, varied the grains' slide, the boundary's number of atoms and its repeat, at the crystal's composition. r²SCAN relaxed the lowest candidates, and this is the lowest of those that ended soundly, or the simplest that ties with it. Another form lies within 3% of its energy."}, "doubts": ["Some of these results are doubtful; see the notes after them."], "in_the_perfect_crystal": [{"defect": "C on a site", "searched": {"PET-MAD": {"starts": 5, "forms": 1}, "r²SCAN": {"forms": 1}}, "forms": [{"form": "A", "C": {"neighbours_A": {"Mo": [2.12, 2.12, 2.12, 2.12, 2.12]}, "next_atom_beyond_those_A": 3.42, "Voronoi_volume_A3": 13.0, "from_the_nearest_Mo_site_A": 1.31, "Bader_charge_e": -1.35}, "over_the_lowest_form_eV": {"r²SCAN": 0.0}}], "lowest_form_over_the_lowest_state_of_C_here_eV": {"r²SCAN": 1.39, "PBEsol": 1.29, "RPBE": 1.24}}, {"defect": "C as an interstitial", "searched": {"PET-MAD": {"starts": 18, "forms": 1, "paths": 9}, "r²SCAN": {"forms": 1, "paths": 1}}, "forms": [{"form": "A", "C": {"neighbours_A": {"Mo": [1.94, 1.94, 2.18, 2.18, 2.18, 2.18]}, "next_atom_beyond_those_A": 3.54, "Voronoi_volume_A3": 9.2, "Bader_charge_e": -1.55}, "over_the_lowest_form_eV": {"r²SCAN": 0.0}}], "lowest_form_over_the_lowest_state_of_C_here_eV": {"r²SCAN": 0.0, "PBEsol": 0.0, "RPBE": 0.0}, "main_hops": [{"hop": 1, "between_forms": ["A", "A"], "atoms_that_move_A": [["C", 1.58]], "C_at_the_top": {"neighbours_A": {"Mo": [1.98, 1.99, 1.99, 1.99]}, "next_atom_beyond_those_A": 2.82, "Voronoi_volume_A3": 10.2, "Bader_charge_e": -1.39}, "top_over_its_two_ends_eV": {"r²SCAN": [1.32, 1.32]}, "top_over_the_lowest_form_eV": {"r²SCAN": 1.32}}], "lowest_route_in_any_direction": {"hops_in_a_repeat": 2, "repeat_A": 3.15, "highest_hop": 1, "migration_barrier_eV": {"r²SCAN": 1.32, "PBEsol": 1.33, "RPBE": 1.24}}}], "at_the_boundary": [{"defect": "C on a site", "searched": {"PET-MAD": {"starts": 33, "forms": 16}, "r²SCAN": {"forms": 2}}, "forms": [{"form": "A", "C": {"height_A": 2.24, "neighbours_A": {"Mo": [2.07, 2.15, 2.17, 2.18, 2.22, 2.22]}, "next_atom_beyond_those_A": 3.34, "Voronoi_volume_A3": 10.4, "from_the_nearest_Mo_site_A": 1.22, "Bader_charge_e": -1.57}, "host_atoms_well_off_their_sites": 1, "over_the_lowest_form_eV": {"r²SCAN": 0.0}}, {"form": "B", "C": {"height_A": 2.72, "neighbours_A": {"Mo": [2.08, 2.16, 2.17, 2.17, 2.22, 2.22]}, "next_atom_beyond_those_A": 3.34, "Voronoi_volume_A3": 10.4, "from_the_nearest_Mo_site_A": 1.12, "Bader_charge_e": -1.55}, "host_atoms_well_off_their_sites": 1, "over_the_lowest_form_eV": {"r²SCAN": 0.06}}]}, {"defect": "C as an interstitial", "searched": {"PET-MAD": {"starts": 124, "forms": 62, "paths": 1064}, "r²SCAN": {"forms": 30, "paths": 23, "further_tops_looked_at": 31}}, "forms": [{"form": "A", "C": {"height_A": 0.52, "neighbours_A": {"Mo": [2.13, 2.13, 2.23, 2.24, 2.26, 2.37, 2.42]}, "next_atom_beyond_those_A": 3.37, "Voronoi_volume_A3": 10.3, "Bader_charge_e": -1.52}, "over_the_lowest_form_eV": {"r²SCAN": 0.0}}, {"form": "B", "C": {"height_A": 0.55, "neighbours_A": {"Mo": [2.12, 2.13, 2.24, 2.24, 2.26, 2.39, 2.39]}, "next_atom_beyond_those_A": 3.37, "Voronoi_volume_A3": 10.3, "Bader_charge_e": -1.53}, "over_the_lowest_form_eV": {"r²SCAN": 0.01}}, {"form": "C", "C": {"height_A": 0.55, "neighbours_A": {"Mo": [2.13, 2.13, 2.23, 2.24, 2.27, 2.39, 2.39]}, "next_atom_beyond_those_A": 3.37, "Voronoi_volume_A3": 10.3, "Bader_charge_e": -1.53}, "over_the_lowest_form_eV": {"r²SCAN": 0.01}}, {"form": "D", "C": {"height_A": 1.01, "neighbours_A": {"Mo": [2.13, 2.13, 2.22, 2.25, 2.25, 2.33, 2.48]}, "next_atom_beyond_those_A": 3.38, "Voronoi_volume_A3": 10.3, "Bader_charge_e": -1.52}, "host_atoms_well_off_their_sites": 2, "over_the_lowest_form_eV": {"r²SCAN": 0.22}}, {"form": "E", "C": {"height_A": 1.4, "neighbours_A": {"Mo": [2.05, 2.06, 2.07, 2.08, 2.32]}, "next_atom_beyond_those_A": 2.69, "Voronoi_volume_A3": 11.7, "Bader_charge_e": -1.4}, "host_atoms_well_off_their_sites": 2, "over_the_lowest_form_eV": {"r²SCAN": 1.05}}, {"form": "F", "C": {"height_A": 0.51, "neighbours_A": {"Mo": [2.02, 2.05, 2.11, 2.18, 2.18, 2.22]}, "next_atom_beyond_those_A": 3.54, "Voronoi_volume_A3": 10.1, "Bader_charge_e": -1.56}, "over_the_lowest_form_eV": {"r²SCAN": 1.25}}, {"form": "G", "C": {"height_A": 2.09, "neighbours_A": {"Mo": [2.04, 2.05, 2.05, 2.06, 2.21, 2.3]}, "next_atom_beyond_those_A": 3.4, "Voronoi_volume_A3": 9.7, "Bader_charge_e": -1.5}, "host_atoms_well_off_their_sites": 1, "over_the_lowest_form_eV": {"r²SCAN": 1.54}}, {"form": "H", "C": {"height_A": 0.54, "neighbours_A": {"Mo": [2.01, 2.03, 2.09, 2.11, 2.19, 2.2]}, "next_atom_beyond_those_A": 3.43, "Voronoi_volume_A3": 9.4, "Bader_charge_e": -1.53}, "over_the_lowest_form_eV": {"r²SCAN": 1.59}}, {"form": "I", "C": {"height_A": 2.96, "neighbours_A": {"Mo": [2.09, 2.09, 2.12, 2.12, 2.16, 2.28]}, "next_atom_beyond_those_A": 3.36, "Voronoi_volume_A3": 10.6, "Bader_charge_e": -1.51}, "host_atoms_well_off_their_sites": 3, "over_the_lowest_form_eV": {"r²SCAN": 1.78}}, {"form": "J", "C": {"height_A": 1.36, "neighbours_A": {"Mo": [2.12, 2.13, 2.19, 2.22, 2.25, 2.44]}, "next_atom_beyond_those_A": 3.36, "Voronoi_volume_A3": 12.5, "Bader_charge_e": -1.35}, "host_atoms_well_off_their_sites": 3, "over_the_lowest_form_eV": {"r²SCAN": 2.32}}], "lowest_form_over_the_lowest_state_of_C_here_eV": {"r²SCAN": 0.0, "PBEsol": 0.0, "RPBE": 0.0}, "main_hops": [{"hop": 1, "between_forms": ["B", "D"], "atoms_that_move_A": [["C", 2.72], ["Mo", 0.95], ["Mo", 0.92]], "C_at_the_top": {"height_A": 0.06, "neighbours_A": {"Mo": [2.03, 2.05, 2.12, 2.2, 2.27]}, "next_atom_beyond_those_A": 2.95, "Voronoi_volume_A3": 12.0, "Bader_charge_e": -1.36}, "top_over_its_two_ends_eV": {"r²SCAN": [1.04, 0.82]}, "top_over_the_lowest_form_eV": {"r²SCAN": 1.04}}, {"hop": 2, "between_forms": ["G", "H"], "atoms_that_move_A": [["C", 1.56], ["Mo", 1.13], ["Mo", 0.86]], "C_at_the_top": {"height_A": 1.4, "neighbours_A": {"Mo": [2.02, 2.08, 2.11, 2.18, 2.29, 2.42]}, "next_atom_beyond_those_A": 2.99, "Voronoi_volume_A3": 10.5, "Bader_charge_e": -1.4}, "top_over_its_two_ends_eV": {"r²SCAN": [1.03, 0.98]}, "top_over_the_lowest_form_eV": {"r²SCAN": 2.57}}, {"hop": 3, "between_forms": ["H", "F"], "atoms_that_move_A": [["C", 1.82]], "C_at_the_top": {"height_A": 0.45, "neighbours_A": {"Mo": [2.0, 2.03, 2.04, 2.08]}, "next_atom_beyond_those_A": 2.52, "Voronoi_volume_A3": 10.3, "Bader_charge_e": -1.39}, "top_over_its_two_ends_eV": {"r²SCAN": [1.1, 1.44]}, "top_over_the_lowest_form_eV": {"r²SCAN": 2.69}}, {"hop": 4, "between_forms": ["J", "I"], "atoms_that_move_A": [["C", 1.91], ["Mo", 1.36], ["Mo", 1.22]], "C_at_the_top": {"height_A": 2.06, "neighbours_A": {"Mo": [2.07, 2.09, 2.2, 2.21]}, "next_atom_beyond_those_A": 2.78, "Voronoi_volume_A3": 12.9, "Bader_charge_e": -1.31}, "top_over_its_two_ends_eV": {"r²SCAN": [0.6, 1.14]}, "top_over_the_lowest_form_eV": {"r²SCAN": 2.91}}, {"hop": 5, "between_forms": ["E", "J"], "atoms_that_move_A": [["Mo", 2.68], ["C", 2.43], ["Mo", 1.38]], "C_at_the_top": {"height_A": 1.73, "neighbours_A": {"Mo": [2.03, 2.07, 2.08, 2.11, 2.15]}, "next_atom_beyond_those_A": 3.23, "Voronoi_volume_A3": 11.8, "Bader_charge_e": -1.36}, "top_over_its_two_ends_eV": {"r²SCAN": [1.96, 0.7]}, "top_over_the_lowest_form_eV": {"r²SCAN": 3.01}}], "lowest_route_along_[1-10]": {"hops_in_a_repeat": 4, "repeat_A": {"[1-10]": 4.46, "[33-1]": 0.0}, "highest_hop": 1, "migration_barrier_eV": {"r²SCAN": 1.04, "PBEsol": 1.12, "RPBE": 0.95}}, "lowest_route_along_[33-1]": {"hops_in_a_repeat": 9, "repeat_A": {"[1-10]": 4.46, "[33-1]": 6.87}, "highest_hop": 5, "migration_barrier_eV": {"r²SCAN": 3.01, "PBEsol": 3.01, "RPBE": 2.75}}}], "result": {"in the perfect crystal": {"carried_in_r²SCAN_by": "C as an interstitial", "activation_energy_eV": {"r²SCAN": 1.32, "PBEsol": 1.33, "RPBE": 1.24}}, "along [1-10]": {"carried_in_r²SCAN_by": "C as an interstitial", "activation_energy_eV": {"r²SCAN": 1.04, "PBEsol": 1.12, "RPBE": 0.95}}, "along [33-1]": {"carried_in_r²SCAN_by": "C as an interstitial", "activation_energy_eV": {"r²SCAN": 3.01, "PBEsol": 3.01, "RPBE": 2.75}}, "segregation_energy_eV_negative_if_bound": {"r²SCAN": -2.51, "PBEsol": -2.54, "RPBE": -2.24}, "easiest_top_over_the_lowest_state_in_the_perfect_crystal_eV": {"r²SCAN": -1.46, "PBEsol": -1.42, "RPBE": -1.29}, "easiest_direction_less_the_perfect_crystal_eV": {"r²SCAN": -0.28, "PBEsol": -0.21, "RPBE": -0.29}, "agreement": "The methods agree on the sign. In r²SCAN, PBEsol and RPBE the activation energy is lower along the boundary. They span 0.08 eV, or 28% of the largest.", "with_the_segregation_energy_counted": {"about": "That difference plus the segregation energy is the change in the activation energy of the flux of C, while it's dilute and in equilibrium with the perfect crystal. A strongly bound one soon fills its sites, and then gains less.", "easiest_direction_less_the_perfect_crystal_eV": {"r²SCAN": -2.78, "PBEsol": -2.75, "RPBE": -2.54}, "agreement": "The methods agree on the sign. In r²SCAN, PBEsol and RPBE that flux has a lower activation energy along the boundary. They span 0.24 eV, or 9% of the largest."}, "log10_rates": {"about": "The common logarithm of (kT/h) exp(−E/kT), per second, with that activation energy as E. The prefactor is assumed, and entropies and correlation are left out, so it may be off by a few powers of ten.", "at_100_C": {"easiest direction": {"r²SCAN": -1.2, "PBEsol": -2.2, "RPBE": 0.1, "spread": 2.3}, "perfect crystal": {"r²SCAN": -4.9, "PBEsol": -5.1, "RPBE": -3.9, "spread": 1.2}}, "at_400_C": {"easiest direction": {"r²SCAN": 5.4, "PBEsol": 4.8, "RPBE": 6.0, "spread": 1.2}, "perfect crystal": {"r²SCAN": 3.3, "PBEsol": 3.2, "RPBE": 3.9, "spread": 0.7}}}}, "structures": {"of": "C as an interstitial, at the boundary, relaxed in r²SCAN", "cell_A": [[4.4559, 6.867, 0.0], [-4.4559, 6.867, 0.0], [0.0, 0.0, 28.1964]], "boundary_at_z_A": 14.1, "symbols": "Mo Mo Mo Mo Mo Mo Mo Mo Mo Mo Mo Mo Mo Mo Mo Mo Mo Mo Mo Mo Mo Mo Mo Mo Mo Mo Mo Mo Mo Mo Mo Mo Mo Mo Mo Mo Mo Mo Mo Mo Mo Mo Mo Mo Mo Mo Mo Mo Mo Mo Mo Mo Mo Mo Mo Mo Mo Mo Mo Mo Mo Mo Mo Mo Mo Mo Mo Mo Mo Mo Mo Mo Mo Mo Mo Mo Mo Mo Mo Mo Mo Mo Mo Mo Mo Mo Mo Mo Mo Mo Mo Mo Mo Mo Mo Mo Mo Mo Mo Mo Mo Mo Mo Mo Mo Mo Mo Mo C", "lowest_form_A": [[1.11, 2.81, 0.49], [3.34, 4.98, 0.5], [1.11, 0.24, 1.03], [3.34, 2.45, 1.87], [3.34, 0.03, 26.59], [1.11, 4.84, 27.13], [3.34, 2.54, 27.31], [1.11, 9.68, 0.49], [3.34, 11.85, 0.5], [1.11, 7.11, 1.03], [3.34, 9.32, 1.87], [3.34, 6.89, 26.59], [1.11, 11.71, 27.13], [3.34, 9.41, 27.31], [1.12, 4.7, 2.2], [3.34, 6.81, 2.64], [1.11, 2.09, 3.32], [3.34, 4.31, 3.73], [1.11, 6.46, 4.23], [3.34, 1.76, 4.8], [1.12, 3.94, 5.28], [3.34, 6.12, 5.76], [1.12, 1.4, 6.32], [3.34, 3.58, 6.81], [1.11, 5.75, 7.32], [3.34, 1.04, 7.85], [1.11, 3.22, 8.35], [3.34, 5.4, 8.84], [1.11, 0.69, 9.39], [3.34, 2.86, 9.88], [1.11, 5.05, 10.36], [3.33, 0.34, 10.94], [1.12, 2.48, 11.43], [3.34, 4.72, 11.84], [1.12, 6.88, 12.44], [3.34, 2.07, 12.94], [1.11, 4.38, 13.3], [3.4, 3.92, 14.64], [1.11, 1.84, 14.65], [3.24, 6.5, 14.42], [1.11, 4.46, 15.96], [3.33, 2.08, 16.31], [1.11, 0.04, 16.78], [3.34, 4.78, 17.4], [1.11, 2.53, 17.84], [3.34, 0.4, 18.34], [1.11, 5.11, 18.9], [3.34, 2.93, 19.37], [1.11, 0.77, 19.89], [3.34, 5.46, 20.41], [1.11, 3.3, 20.92], [3.34, 1.12, 21.4], [1.11, 5.84, 21.96], [3.34, 3.66, 22.44], [1.11, 1.49, 22.95], [3.34, 6.19, 23.48], [1.11, 4.03, 24.0], [3.34, 1.83, 24.43], [1.11, 6.56, 25.05], [3.34, 4.42, 25.52], [1.11, 2.18, 25.93], [1.11, 11.57, 2.2], [3.34, 13.68, 2.64], [1.11, 8.96, 3.32], [3.34, 11.18, 3.73], [1.11, 13.33, 4.23], [3.34, 8.62, 4.8], [1.11, 10.81, 5.28], [3.34, 12.98, 5.76], [1.11, 8.27, 6.32], [3.34, 10.45, 6.81], [1.11, 12.62, 7.32], [3.34, 7.91, 7.85], [1.11, 10.09, 8.35], [3.34, 12.26, 8.84], [1.11, 7.56, 9.38], [3.34, 9.73, 9.88], [1.11, 11.92, 10.35], [3.36, 7.21, 10.94], [1.12, 9.37, 11.42], [3.34, 11.59, 11.84], [1.11, 13.73, 12.52], [3.35, 8.94, 12.94], [1.11, 11.24, 13.26], [3.29, 10.79, 14.64], [1.11, 8.67, 14.67], [3.45, 13.36, 14.41], [1.11, 11.29, 16.01], [3.35, 8.94, 16.31], [1.11, 6.93, 16.8], [3.35, 11.64, 17.4], [1.11, 9.43, 17.85], [3.34, 7.26, 18.34], [1.11, 11.99, 18.92], [3.34, 9.8, 19.37], [1.11, 7.63, 19.89], [3.34, 12.33, 20.41], [1.11, 10.16, 20.92], [3.34, 7.98, 21.4], [1.11, 12.7, 21.97], [3.34, 10.52, 22.44], [1.11, 8.36, 22.95], [3.34, 13.06, 23.48], [1.11, 10.9, 24.0], [3.34, 8.7, 24.43], [1.11, 13.42, 25.05], [3.34, 11.28, 25.52], [1.11, 9.05, 25.93], [1.11, 6.41, 14.62]], "top_of_the_easiest_route_A": [[1.11, 2.81, 0.49], [3.34, 4.98, 0.5], [1.11, 0.24, 1.03], [3.34, 2.45, 1.87], [3.34, 0.03, 26.59], [1.11, 4.84, 27.13], [3.34, 2.54, 27.31], [1.11, 9.68, 0.49], [3.34, 11.85, 0.5], [1.11, 7.11, 1.03], [3.34, 9.32, 1.87], [3.34, 6.89, 26.59], [1.11, 11.71, 27.13], [3.34, 9.41, 27.31], [1.12, 4.69, 2.2], [3.34, 6.8, 2.63], [1.12, 2.07, 3.31], [3.35, 4.28, 3.73], [1.12, 6.43, 4.22], [3.35, 1.71, 4.8], [1.12, 3.9, 5.27], [3.35, 6.06, 5.75], [1.12, 1.35, 6.3], [3.35, 3.52, 6.8], [1.12, 5.69, 7.3], [3.35, 0.97, 7.84], [1.12, 3.14, 8.33], [3.35, 5.32, 8.82], [1.12, 0.61, 9.36], [3.36, 2.77, 9.87], [1.13, 4.96, 10.33], [3.37, 0.24, 10.93], [1.13, 2.31, 11.36], [3.36, 4.61, 11.78], [1.08, 6.77, 12.53], [3.35, 1.99, 13.05], [1.17, 4.11, 13.15], [3.37, 4.13, 14.57], [1.12, 1.91, 14.63], [3.34, 6.69, 15.2], [1.1, 4.51, 15.94], [3.33, 2.26, 16.32], [1.07, 0.13, 16.79], [3.33, 4.85, 17.42], [1.11, 2.64, 17.84], [3.33, 0.48, 18.34], [1.1, 5.18, 18.9], [3.33, 3.0, 19.39], [1.11, 0.82, 19.88], [3.33, 5.53, 20.42], [1.11, 3.36, 20.92], [3.33, 1.17, 21.41], [1.11, 5.89, 21.96], [3.34, 3.71, 22.45], [1.11, 1.53, 22.95], [3.34, 6.23, 23.48], [1.11, 4.06, 24.0], [3.34, 1.86, 24.43], [1.11, 6.58, 25.05], [3.34, 4.44, 25.53], [1.11, 2.19, 25.93], [1.12, 11.56, 2.2], [3.34, 13.66, 2.63], [1.12, 8.93, 3.31], [3.35, 11.15, 3.73], [1.12, 13.3, 4.22], [3.35, 8.58, 4.8], [1.12, 10.76, 5.27], [3.35, 12.93, 5.75], [1.12, 8.21, 6.3], [3.35, 10.38, 6.8], [1.12, 12.55, 7.29], [3.35, 7.84, 7.84], [1.12, 10.01, 8.33], [3.35, 12.18, 8.82], [1.13, 7.48, 9.37], [3.35, 9.64, 9.89], [1.13, 11.84, 10.31], [3.35, 7.1, 10.93], [1.12, 9.25, 11.4], [3.35, 11.46, 11.79], [1.13, 13.63, 12.49], [3.34, 8.82, 13.04], [1.13, 11.1, 13.18], [3.31, 10.92, 14.56], [1.11, 8.81, 14.64], [3.31, 13.56, 15.16], [1.11, 11.37, 15.97], [3.34, 9.11, 16.32], [1.12, 7.01, 16.78], [3.32, 11.71, 17.41], [1.11, 9.51, 17.85], [3.33, 7.34, 18.35], [1.1, 12.05, 18.92], [3.33, 9.86, 19.39], [1.1, 7.69, 19.88], [3.33, 12.39, 20.42], [1.1, 10.22, 20.92], [3.34, 8.04, 21.42], [1.11, 12.75, 21.97], [3.34, 10.58, 22.45], [1.11, 8.4, 22.95], [3.34, 13.1, 23.48], [1.11, 10.93, 24.0], [3.34, 8.72, 24.43], [1.11, 13.44, 25.05], [3.34, 11.31, 25.53], [1.11, 9.06, 25.93], [0.29, 5.66, 14.16]]}, "notes_on_the_results": {"doubts": ["For C as an interstitial, at the boundary: its highest hop along [33-1] moves 3 atoms at once, by 6.5 Å in all, in a cell only 8.2 Å wide, so its barrier may depend on that width."]}, "run_times": ["search for forms and paths on the learned potential PET-MAD, 32 runs (108 to 129 atoms): 2 to 1,476 s each on 8 vCPUs (AMD EPYC, AMD EPYC 9755, Intel Xeon).", "search for forms and paths on the learned potential PET-MAD, 2 runs (109 atoms): 49 to 4,078 s each on 16 vCPUs (AMD EPYC, AMD EPYC 9755).", "r²SCAN relaxations of forms, paths and saddles in the DFT code, 57 runs (108 to 129 atoms): 28 to 4,066 s each on 8 vCPUs (AMD EPYC, AMD EPYC 9755, Intel Xeon, Intel Xeon 6975P-C).", "r²SCAN single point, with a search for lower electronic states, in the DFT code, 20 runs (108 to 129 atoms): 32 to 47 s each on one H100.", "PBEsol stresses of the perfect crystal, for its lattice, in the DFT code (1 atoms): 5 s on 16 vCPUs (AMD EPYC).", "PBEsol single point, with a search for lower electronic states, in the DFT code, 2 runs (108 atoms): 787 to 1,276 s each on 8 vCPUs (Intel Xeon).", "RPBE stresses of the perfect crystal, for its lattice, in the DFT code (1 atoms): 4 s on 16 vCPUs (AMD EPYC).", "RPBE single point, with a search for lower electronic states, in the DFT code, 2 runs (108 atoms): 647 to 1,822 s each on 8 vCPUs (Intel Xeon).", "r²SCAN relaxations of forms, paths and saddles in the DFT code, 24 runs (109 atoms): 11 to 83 s each on one H100.", "force constants on the learned potential PET-MAD, from which DFT's optimiser starts, 14 runs (109 atoms): 26 to 54 s each on 8 vCPUs (AMD EPYC, AMD EPYC 9755, Intel Xeon).", "PBEsol single point, with a search for lower electronic states, in the DFT code, 8 runs (108 to 129 atoms): 18 to 29 s each on one H100.", "RPBE single point, with a search for lower electronic states, in the DFT code, 8 runs (108 to 129 atoms): 18 to 31 s each on one H100.", "r²SCAN single point, with a search for lower electronic states, in the DFT code (108 atoms): 41 s on one H200.", "r²SCAN single point, with a search for lower electronic states, in the DFT code (128 atoms): 265 s on 16 vCPUs (AMD EPYC).", "PBEsol single point, with a search for lower electronic states, in the DFT code (128 atoms): 24 s on one H200.", "RPBE single point, with a search for lower electronic states, in the DFT code (128 atoms): 18 s on one H200."]}